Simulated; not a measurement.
{"formula": "Fr2Se3", "space_group": "Cmc2_1", "property": "electric field gradients and quadrupole couplings", "method": {"name": "r²SCAN+rVV10", "program": "dft", "known_error": "In our tests on 74 crystals, 83 quadrupole couplings of various elements lay typically 10% from the measured ones, and within 25% four times in five, though small ones can be far off."}, "notes": ["The gradients are for atoms at rest. Vzz is the tensor's principal value of largest size. A site's number counts its element's sites in the structure's order.", "We haven't compared a gradient at Fr1 and Fr2 with measurement, so the known error doesn't cover it.", "The values leave out spin–orbit coupling.", "The remaining notes are on the crystal's structure and ground state.", "Nearly all the compounds of Fr from which the hull is built are copies of like elements' compounds, so a missing competing phase is likelier than usual."], "caution": "The crystal's structure or ground state is in some doubt; see the notes after the results.", "structure": {"cell": {"a": 7.956, "b": 11.796, "c": 8.26}, "sites": [["Fr", "4a", 0, 0.0736, 0], ["Fr", "4a", 0, 0.4065, 0.2199], ["Se", "4a", 0, 0.2866, 0.6788], ["Se", "8b", 0.2363, 0.3302, 0.8447]], "relaxed_in": "r²SCAN+rVV10", "starting_structure": "a guess, made by putting other elements into another crystal's structure, with its cell estimated from like compounds, by learned potentials and a fit to DFT's volumes"}, "values": {"sites": {"Fr1": {"Vzz_1e21_V_per_m2": -4.78, "asymmetry": 0.66, "Vzz_axis": "at 87° to its shortest bond (to Se)"}, "Fr2": {"Vzz_1e21_V_per_m2": -13.3, "asymmetry": 0.55, "Vzz_axis": "along b (towards a neighbouring Se)"}, "Se1": {"Vzz_1e21_V_per_m2": -61.3, "asymmetry": 0.33}, "Se2": {"Vzz_1e21_V_per_m2": 59.4, "asymmetry": 0.05}}}, "ground_state": {"method": "r²SCAN+rVV10", "program": "dft", "energy_above_hull_meV_per_atom": 0, "magnetic_order": "none"}, "notes_on_the_results": {"notes": ["The remaining notes are on the crystal's structure and ground state.", "At its size, the gap in r²SCAN+rVV10 is typically 20 to 40% too narrow, by our tests, and can be under half the real one."]}, "run_times": {"this_property": ["r²SCAN+rVV10 single point with electric field gradients (10 atoms, 128 k-points): 78 s on 4 vCPUs (Intel Xeon)."]}}